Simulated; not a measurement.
{"material": "Pnma BaH₂(001) on Fm-3m Rb₂PtCl₆(111)", "family": "junctions of semiconductors and insulators", "design": {"substrate": "Rb2PtCl6", "film": "BaH2", "fit": 1}, "method": "One abrupt interface between two stoichiometric slabs in vacuum, at 0 K, with the film strained to the substrate. Each crystal was relaxed beforehand in r²SCAN+rVV10 in VASP. The learned potential PET-MAD ranked its faces and endings, and with D3 chose the arrangement, and but for a ferromagnet set the film's thinning and inner displacements and each slab's far face, which DFT holds as they are. r²SCAN+rVV10 in our DFT code (PAW, 480 eV, dipole correction) relaxed up to 6 Å on each side of the interface, and the same atoms of each slab alone, for up to three pairs of endings. The values are those of the pair with the highest work of separation less what its two cuts cost in the potential. Band edges are those of the unstrained bulk crystals in HSE06, plus any spin–orbit shift from r²SCAN in VASP, lined up by the atoms' potentials in each slab's middle, and followed to the interface along any field there.", "check_against_measurements": {"summary": "The valence offsets were compared with published measurements on 103 pairs, whatever face was measured, and the conduction offsets on 40, many of them derived from measured gaps. They were 0.91 and 0.93 eV off (root mean square). Half of the valence offsets were within 0.38 eV, but 19 missed by over 1 eV, and the worst by 3.9 eV. Sorted afterwards, those with a face that is said to be made neutral by a partly filled plane, or with a warning of a field, did no better than predicting no change, and those with a gap of over 6 eV were about 1.2 eV off. The work and the dipole are unchecked. About a fifth of the library was added after this comparison: most of its magnets, ordered alloys and semimetals, every crystal of over 24 atoms, and those with Pr, Nd or a noble gas.", "properties": {"valence offset": {"bar": "missed, with a mean error in a change of 0.92 eV, against a bar of 0.35 and 1.76 for predicting no change", "least_change_taken_as_resolved": "0.95 eV"}, "conduction offset": {"bar": "missed, with a mean error in a change of 0.70 eV, against a bar of 0.35 and 1.42 for predicting no change", "least_change_taken_as_resolved": "0.95 eV"}}}, "known_limit": "Our DFT code often warns that a k-mesh, which is shifted off Γ, lacks the crystal's symmetry. For 107 bulk crystals with that warning, the HSE06 gaps were within 0.1 eV of VASP's. Its effect on the slabs is untested.", "warnings": ["Nothing tests whether the two crystals would react, or whether this interface could be grown. Other faces, endings or oxygen contents can give very different values."], "caution": "Some of these results are doubtful; see the notes after them.", "substrate": {"formula": "Rb2PtCl6", "space_group": "Fm-3m", "lattice_lengths_A": [9.836, 9.836, 9.836], "face": "(111)", "cells_in_the_ending": 1, "outer_planes_before_relaxing": "RbCl₃, Pt at 1.4 Å, RbCl₃ at 2.8 Å", "hse06_gap_eV": 3.02, "spin_orbit_coupling_included": true, "bare_ionisation_energy_eV": 7.38, "bare_electron_affinity_eV": 4.36}, "film": {"formula": "BaH2", "space_group": "Pnma", "lattice_lengths_A": [6.746, 4.127, 7.827], "face": "(001)", "cells_in_the_ending": 1, "outer_planes_before_relaxing": "H, Ba at 0.5 Å, H at 0.9 Å, H at 2.0 Å", "hse06_gap_eV": 3.88, "spin_orbit_coupling_included": true, "bare_ionisation_energy_eV": 4.43, "bare_electron_affinity_eV": 0.55}, "fit": "3 cells of BaH₂(001) on 2 of Rb₂PtCl₆(111), with [100] along [10-1], in 83.8 Å² and 162 atoms; the film is strained by +3.1% and −2.7% in the plane and +0.0% along its normal", "values": {"valence_offset_eV": 2.23, "conduction_offset_eV": 3.09, "work_of_separation_J_per_m2": 0.38, "shortest_distance_across_A": 2.85, "interface_dipole_eV": -0.72, "alignment": "staggered (type II), with the lower conduction edge in Rb₂PtCl₆ and the higher valence edge in BaH₂"}, "standard_errors": {"valence_offset_eV": 0.2, "conduction_offset_eV": 0.2}, "definitions": {"valence_offset_eV": "The film's valence edge less the substrate's.", "conduction_offset_eV": "The film's conduction edge less the substrate's.", "work_of_separation_J_per_m2": "The energy to part the interface into two relaxed slabs, with the film still strained.", "shortest_distance_across_A": "The shortest distance between an atom of the substrate and one of the film.", "interface_dipole_eV": "How far joining raises the film's levels against the substrate's, from where a common vacuum level puts them.", "standard_errors": "Rough allowances for tied endings, a field in a slab or charge in r²SCAN's bands. They aren't statistical, and leave out the method's own error."}, "search": ["the learned potential PET-MAD, with D3's dispersion, relaxed 32 placings, and has a work of separation of 0.70 J/m² for this one", "Rb₂PtCl₆ ends, before relaxing and in one cell of its face, in RbCl₃, Pt at 1.4 Å, RbCl₃ at 2.8 Å", "BaH₂ ends, before relaxing and in one cell of its face, in H, Ba at 0.5 Å, H at 0.9 Å, H at 2.0 Å"], "other_endings": [], "bonding": "shortest distance across 2.85 Å (H–Rb, the film's atom first); contacts within 1.17 times their covalent radii and 0.7 Å of both atoms' shortest: H–Rb 2.4 per nm² at 2.85–2.86 Å, Ba–Cl 7.2 per nm² at 3.18–3.56 Å", "structure": {"cell_A": [[6.955, 0.0, 0.0], [0.0, 12.046, 0.0], [0.0, 0.0, 53.76]], "symbols": "Rb Cl Cl Cl Pt Cl Cl Cl Rb Rb Cl Cl Cl Pt Cl Cl Cl Rb Rb Cl Cl Cl Pt Cl Cl Cl Rb Rb Cl Cl Cl Pt Cl Cl Cl Rb Rb Cl Cl Cl Pt Cl Cl Cl Rb Rb Cl Cl Cl Pt Cl Cl Cl Rb Rb Cl Cl Cl Pt Cl Cl Cl Rb Rb Cl Cl Cl Pt Cl Cl Cl Rb H Ba H H Ba H H Ba H H Ba H H Ba H H Ba H H Ba H H Ba H H Ba H H Ba H H Ba H H Ba H H Ba H H Ba H H Ba H H Ba H H Ba H H Ba H H Ba H H Ba H H Ba H H Ba H H Ba H H Ba H H Ba H H Ba H H Ba H H Ba H H Ba H H Ba H", "substrate_atoms": 72, "positions_from_the_learned_potential_A": [[0.01, 4.01, 6.92], [5.3, 0.96, 6.82], [3.48, 4.11, 6.82], [1.66, 0.96, 6.82], [0.0, 0.0, 8.16], [5.12, 5.08, 9.53], [0.0, 1.9, 9.53], [1.84, 5.07, 9.53], [3.48, 2.01, 9.63], [0.0, 0.0, 12.47], [1.83, 2.96, 12.54], [3.48, 0.1, 12.54], [5.13, 2.96, 12.54], [3.48, 2.01, 13.89], [5.13, 1.06, 15.24], [3.48, 3.91, 15.24], [1.83, 1.06, 15.24], [0.0, 4.02, 15.31], [3.48, 2.01, 18.15], [5.31, 4.97, 18.22], [0.0, 2.11, 18.22], [1.65, 4.97, 18.22], [6.95, 4.02, 19.57], [1.65, 3.06, 20.92], [0.0, 5.92, 20.92], [5.31, 3.06, 20.92], [0.0, 0.0, 20.99], [0.03, 4.01, 23.63], [5.13, 0.88, 24.11], [3.62, 4.14, 24.06], [1.41, 0.93, 24.08], [6.77, 0.04, 25.56], [5.7, 5.3, 26.48], [6.62, 2.05, 26.84], [2.35, 5.19, 27.01], [3.06, 2.07, 26.49], [3.48, 10.04, 6.92], [1.82, 6.98, 6.82], [0.0, 10.14, 6.82], [5.14, 6.98, 6.82], [3.48, 6.02, 8.16], [1.64, 11.1, 9.53], [3.48, 7.92, 9.53], [5.32, 11.1, 9.53], [0.0, 8.03, 9.63], [3.48, 6.02, 12.47], [5.31, 8.98, 12.54], [6.95, 6.13, 12.54], [1.65, 8.98, 12.54], [6.95, 8.03, 13.89], [1.65, 7.08, 15.24], [0.0, 9.94, 15.24], [5.31, 7.08, 15.24], [3.48, 10.04, 15.31], [6.95, 8.03, 18.15], [1.83, 10.99, 18.22], [3.48, 8.13, 18.22], [5.13, 10.99, 18.22], [3.48, 10.04, 19.57], [5.13, 9.09, 20.92], [3.48, 11.94, 20.92], [1.83, 9.09, 20.92], [3.48, 6.02, 20.99], [3.43, 10.04, 23.67], [1.94, 6.91, 24.12], [6.85, 10.13, 24.29], [5.21, 7.02, 23.74], [3.78, 6.1, 25.32], [1.47, 11.26, 27.03], [3.91, 8.13, 26.54], [5.06, 11.16, 26.96], [0.58, 8.08, 26.78], [2.86, 0.95, 46.94], [1.31, 2.96, 46.78], [5.7, 2.96, 46.57], [0.51, 0.95, 45.39], [4.85, 0.95, 45.11], [2.76, 2.96, 44.54], [6.29, 2.96, 43.43], [1.4, 0.95, 42.96], [4.03, 0.96, 42.61], [2.09, 2.96, 41.51], [4.72, 2.97, 41.16], [6.77, 0.95, 40.67], [3.29, 0.95, 39.55], [1.24, 2.96, 39.06], [5.57, 2.96, 38.71], [0.55, 0.96, 37.6], [4.88, 0.96, 37.25], [2.82, 2.97, 36.76], [6.3, 2.97, 35.64], [1.4, 0.96, 35.15], [4.03, 0.96, 34.8], [2.06, 2.97, 33.74], [4.71, 2.98, 33.3], [6.72, 0.96, 32.99], [3.36, 0.97, 31.9], [1.28, 2.99, 31.17], [5.62, 3.02, 30.91], [0.47, 0.95, 30.06], [4.97, 0.91, 29.54], [3.27, 2.86, 29.39], [2.86, 4.96, 46.94], [1.31, 6.97, 46.78], [5.7, 6.98, 46.57], [0.51, 4.96, 45.39], [4.85, 4.97, 45.11], [2.76, 6.97, 44.54], [6.29, 6.97, 43.43], [1.4, 4.97, 42.96], [4.03, 4.97, 42.61], [2.09, 6.98, 41.51], [4.72, 6.98, 41.16], [6.77, 4.97, 40.67], [3.29, 4.97, 39.55], [1.24, 6.98, 39.06], [5.57, 6.98, 38.71], [0.55, 4.98, 37.6], [4.88, 4.97, 37.25], [2.82, 6.99, 36.76], [6.3, 6.99, 35.64], [1.4, 4.97, 35.15], [4.03, 4.98, 34.8], [2.07, 6.98, 33.77], [4.68, 6.98, 33.28], [6.74, 4.99, 33.0], [3.3, 4.95, 31.89], [1.2, 6.97, 31.26], [5.6, 6.99, 30.92], [0.39, 5.01, 29.83], [4.71, 5.01, 29.43], [3.21, 7.02, 29.73], [2.86, 8.98, 46.94], [1.31, 10.99, 46.78], [5.7, 10.99, 46.57], [0.51, 8.98, 45.39], [4.85, 8.98, 45.11], [2.76, 10.99, 44.54], [6.29, 10.99, 43.43], [1.4, 8.98, 42.96], [4.03, 8.99, 42.61], [2.09, 10.99, 41.51], [4.72, 11.0, 41.16], [6.77, 8.98, 40.67], [3.29, 8.98, 39.55], [1.24, 11.0, 39.06], [5.57, 10.99, 38.71], [0.55, 8.99, 37.6], [4.88, 8.99, 37.25], [2.82, 11.0, 36.76], [6.3, 11.0, 35.64], [1.4, 8.99, 35.15], [4.03, 9.0, 34.8], [2.07, 10.99, 33.75], [4.7, 11.0, 33.3], [6.75, 8.96, 32.98], [3.32, 9.0, 31.9], [1.28, 10.96, 31.19], [5.67, 10.94, 30.96], [0.4, 8.91, 29.7], [4.71, 9.0, 29.49], [3.32, 11.04, 29.69]], "relaxed_positions_A": [[0.01, 4.01, 6.92], [5.3, 0.96, 6.82], [3.48, 4.11, 6.82], [1.66, 0.96, 6.82], [0.0, 0.0, 8.16], [5.12, 5.08, 9.53], [0.0, 1.9, 9.53], [1.84, 5.07, 9.53], [3.48, 2.01, 9.63], [0.0, 0.0, 12.47], [1.83, 2.96, 12.54], [3.48, 0.1, 12.54], [5.13, 2.96, 12.54], [3.48, 2.01, 13.89], [5.13, 1.06, 15.24], [3.48, 3.91, 15.24], [1.83, 1.06, 15.24], [0.0, 4.02, 15.31], [3.48, 2.01, 18.15], [5.31, 4.97, 18.22], [0.0, 2.11, 18.22], [1.65, 4.97, 18.22], [6.95, 4.02, 19.57], [1.65, 3.06, 20.92], [0.0, 5.92, 20.92], [5.31, 3.06, 20.92], [0.0, 0.0, 20.99], [0.04, 4.0, 23.76], [5.13, 0.89, 23.98], [3.58, 4.14, 24.04], [1.45, 0.9, 24.02], [6.77, 0.04, 25.46], [5.62, 5.28, 26.46], [6.66, 2.05, 26.68], [2.32, 5.22, 26.94], [3.09, 2.04, 26.54], [3.48, 10.04, 6.92], [1.82, 6.98, 6.82], [0.0, 10.14, 6.82], [5.14, 6.98, 6.82], [3.48, 6.02, 8.16], [1.64, 11.1, 9.53], [3.48, 7.92, 9.53], [5.32, 11.1, 9.53], [0.0, 8.03, 9.63], [3.48, 6.02, 12.47], [5.31, 8.98, 12.54], [6.95, 6.13, 12.54], [1.65, 8.98, 12.54], [6.95, 8.03, 13.89], [1.65, 7.08, 15.24], [0.0, 9.94, 15.24], [5.31, 7.08, 15.24], [3.48, 10.04, 15.31], [6.95, 8.03, 18.15], [1.83, 10.99, 18.22], [3.48, 8.13, 18.22], [5.13, 10.99, 18.22], [3.48, 10.04, 19.57], [5.13, 9.09, 20.92], [3.48, 11.94, 20.92], [1.83, 9.09, 20.92], [3.48, 6.02, 20.99], [3.43, 10.06, 23.82], [1.94, 6.94, 24.08], [6.84, 10.1, 24.25], [5.22, 6.99, 23.69], [3.76, 6.1, 25.29], [1.45, 11.28, 26.94], [3.95, 8.11, 26.49], [5.07, 11.25, 26.88], [0.6, 8.06, 26.86], [2.86, 0.94, 46.97], [1.32, 2.95, 46.81], [5.71, 2.96, 46.59], [0.52, 0.95, 45.41], [4.85, 0.95, 45.13], [2.77, 2.96, 44.57], [6.3, 2.95, 43.46], [1.4, 0.95, 42.98], [4.03, 0.95, 42.64], [2.1, 2.96, 41.54], [4.73, 2.96, 41.19], [6.78, 0.95, 40.7], [3.3, 0.95, 39.58], [1.25, 2.96, 39.09], [5.58, 2.96, 38.74], [0.55, 0.96, 37.62], [4.88, 0.95, 37.27], [2.83, 2.97, 36.78], [6.31, 2.97, 35.67], [1.4, 0.95, 35.18], [4.03, 0.96, 34.83], [2.07, 2.96, 33.69], [4.73, 2.98, 33.36], [6.73, 0.96, 32.78], [3.37, 0.95, 31.82], [1.31, 2.99, 31.19], [5.63, 3.08, 30.9], [0.58, 0.96, 29.9], [5.03, 0.94, 29.64], [3.27, 2.84, 29.28], [2.86, 4.96, 46.97], [1.32, 6.97, 46.81], [5.71, 6.97, 46.59], [0.52, 4.96, 45.41], [4.85, 4.96, 45.13], [2.77, 6.97, 44.57], [6.3, 6.97, 43.46], [1.4, 4.97, 42.98], [4.03, 4.97, 42.64], [2.1, 6.97, 41.54], [4.73, 6.98, 41.19], [6.78, 4.96, 40.7], [3.3, 4.96, 39.58], [1.25, 6.98, 39.09], [5.58, 6.97, 38.74], [0.55, 4.97, 37.62], [4.88, 4.97, 37.27], [2.83, 6.99, 36.78], [6.31, 6.98, 35.67], [1.4, 4.97, 35.18], [4.03, 4.98, 34.83], [2.08, 6.98, 33.73], [4.7, 6.98, 33.35], [6.76, 4.99, 32.88], [3.26, 4.95, 31.83], [1.2, 6.97, 31.29], [5.58, 6.97, 30.9], [0.43, 5.02, 29.56], [4.66, 5.01, 29.48], [3.15, 7.04, 29.67], [2.86, 8.97, 46.97], [1.32, 10.99, 46.81], [5.71, 10.99, 46.59], [0.52, 8.98, 45.41], [4.85, 8.98, 45.13], [2.77, 10.99, 44.57], [6.3, 10.98, 43.46], [1.4, 8.98, 42.98], [4.03, 8.98, 42.64], [2.1, 10.99, 41.54], [4.73, 10.99, 41.19], [6.78, 8.98, 40.7], [3.3, 8.98, 39.58], [1.25, 10.99, 39.09], [5.58, 10.99, 38.74], [0.55, 8.99, 37.62], [4.88, 8.98, 37.27], [2.83, 11.0, 36.78], [6.31, 11.0, 35.67], [1.4, 8.98, 35.18], [4.03, 8.99, 34.83], [2.07, 10.99, 33.68], [4.72, 10.99, 33.37], [6.76, 8.97, 32.86], [3.29, 9.02, 31.83], [1.29, 10.95, 31.19], [5.62, 10.91, 30.94], [0.41, 8.89, 29.59], [4.71, 8.98, 29.54], [3.24, 11.07, 29.34]], "largest_force_eV_per_A": 0.062}, "notes_on_the_results": {"warnings": ["In r²SCAN's narrower gaps the two crystals' bands overlap, so charge that passes between them may make the offsets too small."]}, "run_times": ["structure search with the learned potential PET-MAD and D3 (162 atoms): 330 s on 16 vCPUs (AMD EPYC).", "r²SCAN+rVV10 potentials and edges of a bulk crystal in our DFT code, 2 runs (9 to 12 atoms): 6 to 17 s each on 16 vCPUs (AMD EPYC, Intel Xeon).", "HSE06 band edges of a bulk crystal in our DFT code, 2 runs (9 to 12 atoms): 9 to 14 s each on 16 vCPUs (AMD EPYC, Intel Xeon).", "r²SCAN+rVV10 relaxation of a slab in our DFT code, 3 runs (72 to 162 atoms): 35 to 352 s each on 16 vCPUs (AMD EPYC).", "r²SCAN+rVV10 single point of a slab in our DFT code, 3 runs (72 to 162 atoms): 27 to 143 s each on 16 vCPUs (AMD EPYC, Intel Xeon)."]}